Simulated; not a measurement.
{"property": "segregation of a dopant, solute or vacancy to a planar fault", "host": "TiN", "host_structure": "rock-salt", "fault": "top of the slip by 1/2[1 -1 0] on (1 1 0)", "guest": "a vacancy of N", "series": ["Guests on sites of N at the top of the slip by 1/2[1 -1 0] on (1 1 0) in rock-salt TiN"], "definition": "A segregation energy is that of the cell with the guest at a site, less that with it at the reference, 11.4 Å from the fault's middle. A negative one means that the fault binds the guest. The crystal has slipped by 0.50 of the vector, where its energy is highest, so a negative one lowers the barrier to slip.", "method": "r²SCAN in our DFT code, with plane waves and PAW, in a fixed periodic cell of 120 sites, in which the faults lie 23 Å apart and the guest 7.3 Å from its images. The learned potential PET-MAD, which knows no charge, relaxed 15 starts, with the guest or its neighbours pushed off each site. r²SCAN relaxed every atom, from each ideal site, keeping each start's symmetry, with each atomic plane's centre held sideways. The plane waves faded out smoothly about a cutoff of 510 eV, with Gaussian smearing of 0.2 eV, and energies are taken to zero width. It was relaxed on 4×4×1 k-points, and its energy is on 10×10×2. Our DFT code's search for lower electronic states ran on each final structure, on the coarser mesh, and included magnetic ones. PBEsol and RPBE repeated the main sites as single points on r²SCAN's structures, at 480 and 480 eV. The structures were scaled by 0.993 for PBEsol and 1.010 for RPBE, which brings the pure host to that functional's own volume. As one of a random few per cent, r²SCAN's single points were repeated in VASP 6.6.1, at 520 eV and from our DFT code's moments, on the coarser mesh and with our DFT code's change to the finer one added. There is no spin–orbit coupling, and no vibration or temperature. Neighbours are listed out to 2.58 Å, or to 1.22 times the nearest one's distance if that is more.", "known_errors": "These segregation energies haven't been checked against measurements. Wider or longer cells, or denser k-meshes, moved the energies of ten substitutional solutes in nonmagnetic elemental metals by 0.005 eV (5%) on average, and at most by 0.02. Larger cells weren't tried in compounds. A search with three times the starts and no symmetry changed one of 13 cases drawn at random, none of them an interstitial, by over 0.01 eV. That was Ni in TiN, by 0.06, which can leave its site in several directions. A metal's expansion is an estimate, corrected by the finer mesh's stress and a guessed stiffness, and can differ by 0.05 Å from its relaxed structure's.", "segregation_energy_on_the_site_nearest_the_fault's_middle_eV": {"r2SCAN": 0.059, "PBEsol": 0.074, "RPBE": 0.11, "r2SCAN in VASP": 0.067}, "agreement": "The methods agree on the sign. They span 0.051, or 66% of their mean size.", "lowest_site_near_the_fault": {"height_ang": 3.92, "segregation_energy_eV": {"r2SCAN": 0.006, "PBEsol": 0.013, "RPBE": 0.007, "r2SCAN in VASP": 0.009}}, "sites": [{"height_ang": 0.98, "segregation_energy_eV": {"r2SCAN": 0.059, "PBEsol": 0.074, "RPBE": 0.11, "r2SCAN in VASP": 0.067}, "r2SCAN": {"without_the_guest": {"neighbours_ang": "1 Ti at 1.997, 2 Ti at 2.065, 2 Ti at 2.116", "bader_charge_e": -1.76}, "neighbours_ang": "1 Ti at 2.023, 2 Ti at 2.079, 2 Ti at 2.251", "segregation_on_the_coarser_mesh_eV": 0.093}}, {"height_ang": 2.4, "segregation_energy_eV": {"r2SCAN": 0.446, "PBEsol": 0.57, "RPBE": 0.492, "r2SCAN in VASP": 0.428}, "r2SCAN": {"without_the_guest": {"neighbours_ang": "2 Ti at 2.047, 2 Ti at 2.116, 2 Ti at 2.126", "bader_charge_e": -1.85}, "neighbours_ang": "2 Ti at 2.055, 2 Ti at 2.194, 2 Ti at 2.223", "segregation_on_the_coarser_mesh_eV": 0.49}}, {"height_ang": 3.92, "segregation_energy_eV": {"r2SCAN": 0.006, "PBEsol": 0.013, "RPBE": 0.007, "r2SCAN in VASP": 0.009}, "r2SCAN": {"without_the_guest": {"neighbours_ang": "4 Ti at 2.117, 2 Ti at 2.128", "bader_charge_e": -1.83}, "neighbours_ang": "2 Ti at 2.179, 4 Ti at 2.202", "segregation_on_the_coarser_mesh_eV": 0.035}}, {"height_ang": 9.9, "segregation_energy_eV": {"r2SCAN": 0.018}, "r2SCAN": {"without_the_guest": {"neighbours_ang": "4 Ti at 2.116, 2 Ti at 2.121", "bader_charge_e": -1.83}, "neighbours_ang": "2 Ti at 2.182, 2 Ti at 2.193, 2 Ti at 2.201", "segregation_on_the_coarser_mesh_eV": 0.057}}, {"height_ang": 11.39, "role": "the reference", "stands_at_eV": 0.0, "r2SCAN": {"without_the_guest": {"neighbours_ang": "6 Ti at 2.117", "bader_charge_e": -1.83}, "neighbours_ang": "4 Ti at 2.183, 2 Ti at 2.205"}}], "relaxation_volume_at_the_reference_from_the_cell's_pressure_r2SCAN_ang3": -0.4, "clean_fault_r2SCAN": {"energy_mJ_per_m2": 1446, "expansion_along_the_normal_ang": 0.37, "volume_for_each_site_ang3": 9.63}, "perfect_crystal_r2SCAN": {"space_group": "Fm-3m (225)", "unstrained_cell_to_which_the_indices_refer": {"a_ang": 4.232, "b_ang": 4.232, "c_ang": 4.232, "alpha": 90.0, "beta": 90.0, "gamma": 90.0}, "bulk_modulus_at_fixed_shape_and_sites_GPa": 296}, "structures_r2SCAN": {"about": "The atoms are those nearest the guest, in Å from it, with z along the fault's normal.", "cell_ang": [[5.985, -4.232, 0.0], [5.985, 4.232, 0.0], [0.0, -2.116, 22.804]], "at_a_height_of_0.98_ang": ["Ti 0.000 0.000 -2.023", "Ti -1.515 0.000 1.423", "Ti 1.515 0.000 1.423", "Ti 0.000 -2.250 0.026", "Ti 0.000 2.251 0.025", "N 0.000 -2.099 -1.947", "N 0.000 2.098 -1.948", "N 0.000 0.000 2.914", "N -1.492 -2.114 1.398", "N 1.492 -2.114 1.398", "N -1.492 2.114 1.398", "N 1.492 2.114 1.398", "N 3.013 0.000 -0.002", "N -3.013 0.000 -0.002", "Ti 2.976 0.000 -1.974", "Ti -2.976 0.000 -1.974", "Ti 0.000 -2.089 2.913", "Ti 0.000 2.089 2.912", "Ti -2.993 2.116 0.004", "Ti 2.993 2.116 0.004", "N -1.488 0.000 -3.388", "N 1.488 0.000 -3.388"], "at_the_reference": ["Ti 1.546 0.000 1.541", "Ti 1.546 0.000 -1.541", "Ti -1.546 0.000 1.541", "Ti -1.546 0.000 -1.541", "Ti 0.000 2.205 0.000", "Ti 0.000 -2.205 0.000", "N 0.000 0.000 2.973", "N 0.000 0.000 -2.973", "N 1.489 -2.111 1.488", "N 1.489 2.111 -1.488", "N -1.489 2.111 1.487", "N -1.489 -2.111 -1.487", "N 2.981 0.000 0.000", "N 1.489 2.111 1.487", "N 1.489 -2.111 -1.487", "N -1.489 -2.111 1.488", "N -1.489 2.111 -1.488", "N -2.981 0.000 0.000", "Ti 0.000 -2.100 2.994", "Ti 0.000 2.100 -2.994", "Ti 0.000 2.100 2.994", "Ti 0.000 -2.100 -2.994", "Ti -2.993 -2.116 0.000", "Ti 2.993 -2.116 0.000"]}, "run_times": ["r²SCAN relaxation of the perfect crystal, in our DFT code (2 atoms): 21 s on 8 vCPUs (AMD EPYC).", "r²SCAN single points of the perfect crystal, in our DFT code (30 atoms): 442 s on 8 vCPUs (AMD EPYC).", "r²SCAN relaxations and single points along a slip, in our DFT code, 6 runs (30 atoms): 153 to 212 s each on 16 vCPUs (AMD EPYC).", "a search of a guest's sites and forms on the learned potential PET-MAD (120 atoms): 46 s on 16 vCPUs (AMD EPYC).", "r²SCAN runs of the wide cell without a guest, in our DFT code, 2 runs (120 atoms): 253 to 891 s each on 16 vCPUs (AMD EPYC, Intel Xeon).", "r²SCAN relaxation and single point of a guest at one site, in our DFT code, 5 runs (119 atoms): 899 to 1,565 s each on 16 vCPUs (AMD EPYC, Intel Xeon).", "PBEsol search for the perfect crystal's volume, in our DFT code (2 atoms): 8 s on 8 vCPUs (AMD EPYC).", "PBEsol single points on r²SCAN's structures, in our DFT code, 4 runs (119 atoms): 511 to 770 s each on 16 vCPUs (Intel Xeon, Intel Xeon 6975P-C).", "RPBE search for the perfect crystal's volume, in our DFT code (2 atoms): 6 s on 8 vCPUs (AMD EPYC).", "RPBE single points on r²SCAN's structures, in our DFT code, 4 runs (119 atoms): 387 to 787 s each on 16 vCPUs (AMD EPYC 9755, Intel Xeon 6975P-C)."]}